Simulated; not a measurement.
{"formula": "Ba6Cu2Al", "space_group": "Immm", "property": "orbital make-up of the electronic states", "method": {"name": "r²SCAN, with Löwdin's projections of the states", "program": "our DFT code", "known_error": "In our tests on 61 crystals, our DFT code and VASP agreed within 0.05 eV on a centre and 1 point on a share nine times in ten, but another choice of orbitals often changes a share by 10 to 60% of itself, and typically moves a centre by 0.1 eV, or by 0.3 for an early metal's d and 0.7 for a metal's p."}, "notes": ["Our DFT code projects the states on free atoms' orbitals, made orthogonal by Löwdin's method, and our own script averages over energy, so counts and shares are approximate.", "A shell's centre is the mean energy of the middle 80% of its filled states, over all its element's atoms, and its marks are the means around their 10% and 90% points. Its count includes its share of the bonds, so a formally empty shell has one too.", "Energies are from the Fermi level, and states are counted down to −12 eV, or −17 for Ba 5p and Al 3p. A shell may have gaps between its marks, so its centre is a mean and needn't be a level. Weight in a distant band can pull a mark far out, and the centre too.", "Densities of states are of both spins, and are converged to about 5%, except beside narrow peaks and in dips. Those at the Fermi level are averaged over about 0.1 eV, so beside a steep edge they take in its tail.", "The rest of the states lies in shells that aren't named, such as most elements' outer s, or in no orbital, as between the atoms. Most metals' empty p shells aren't projected on, so their neighbours' counts and shares take in part of that weight.", "The empty d shell of Ba is projected on for the shares, and not for the counts.", "The d shell of Ba is wide enough to take in part of the neighbours' states, so its weight at the Fermi level can be too high.", "These states are calculated without spin–orbit coupling, which would split Ba 5p.", "The remaining notes are on the crystal's structure and ground state.", "r²SCAN can give a metal moments that are too large, or that the real one lacks, and can choose the wrong order."], "values": {"filled_shells": {"Ba 5p": {"electrons_per_atom": 6.0, "centre_eV": -14.41, "lower_mark_eV": -14.7, "upper_mark_eV": -14.2}, "Cu 3d": {"electrons_per_atom": 9.9, "centre_eV": -2.78, "lower_mark_eV": -3.2, "upper_mark_eV": -2.5}, "Al 3p": {"electrons_per_atom": 3.3, "centre_eV": -0.77, "lower_mark_eV": -2.6, "upper_mark_eV": -0.2}}, "states_at_the_fermi_level_per_eV_per_atom": 0.8, "mean_states_per_eV_per_atom_in_ranges_from_the_fermi_level": {"−1.5 to 0 eV": 0.79, "−0.3 to 0 eV": 0.7, "0 to 0.3 eV": 0.9, "0 to 1.5 eV": 1.19}, "shares_at_the_fermi_level_percent": {"Ba 5d": 66, "Al 3p": 13, "Cu 3d": 1, "the rest": 20}, "states_at_the_fermi_level_per_eV_per_atom_of_its_element": {"Ba 5d": 0.8, "Cu 3d": 0.044, "Al 3p": 0.92}}, "structure": {"cell": {"a": 10.826, "b": 11.709, "c": 11.763}, "sites": [["Ba", "8l", 0, 0.3216, 0.2438], ["Ba", "8m", 0.1839, 0, 0.1621], ["Ba", "8n", 0.2778, 0.3291, 0], ["Cu", "4g", 0, 0.1805, 0], ["Cu", "4i", 0, 0, 0.3969], ["Al", "2b", 0, 0.5, 0.5], ["Al", "2d", 0.5, 0, 0.5]], "relaxed_in": "r²SCAN", "starting_structure": "a guess, made by putting other elements into a known structure and scaling its cell"}, "ground_state": {"method": "r²SCAN", "program": "our DFT code", "energy_above_hull_meV_per_atom": 83, "magnetic_order": "ferromagnetic"}, "notes_on_the_results": {"notes": ["Within 1.5 eV of the Fermi level the density of states, per eV and atom and averaged over about 0.1 eV, is highest (1.66) at the upper end of that range. Within 1.5 eV of the Fermi level it is lowest (0.45) at the lower end of that range."]}, "run_times": {"this_property": ["Our DFT code, r²SCAN single point with density of states, 4 runs (18 atoms, 5×5×5 k-mesh, 9×9×9 k-mesh for the density of states, spin-polarised): 5.0 to 18 min each on 16 vCPUs, summing to 44 min.", "Of these, the runs added for the analysis of the shells (methods run: r²SCAN) used 6.4 vCPU-hours.", "Of these, the runs added for the analysis of the Fermi level (methods run: r²SCAN) used 5.3 vCPU-hours.", "A calculation may also rest on runs that weren't added for it."]}}